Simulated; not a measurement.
{"material": "Pm-3m PrB₆(111) on R-3c TeO₃(0001)", "family": "metals on semiconductors and insulators", "design": {"substrate": "TeO3", "film": "PrB6", "fit": 1}, "method": "One abrupt interface between two stoichiometric slabs in vacuum, at 0 K, with the film strained to the substrate. Indices are on the axes of each space group's standard setting. Each crystal was relaxed beforehand in r²SCAN+rVV10 in VASP. The learned potential PET-MAD ranked its faces and endings, and with D3 chose the arrangement, and but for magnetic metals and some other magnets set the film's thinning and inner displacements and each slab's far face, which DFT holds as they are. r²SCAN+rVV10 in our DFT code (PAW, 480 eV, dipole correction) relaxed up to 6 Å on each side of the interface, and the same atoms of each slab alone, for up to three pairs of endings. The values are those of the pair with the highest work of separation less the cost of its two cuts, which is the potential's less what the bare slabs gain in DFT. Band edges are those of the unstrained bulk crystals in HSE06, plus any spin–orbit shift from r²SCAN in VASP, lined up by the atoms' potentials in each slab's middle, and followed to the interface along any field there.", "check_against_measurements": {"summary": "The barriers were compared with published measurements on 249 pairs, whatever face was measured and with a pair's two barriers related by its measured gap, and were 0.45 eV off for electrons and 0.53 for holes (root mean square), with the largest misses on wide gaps. Their differences between two substrates under one metal beat predicting none, though for electrons only narrowly without the gaps of over 5 eV, but those between two metals on one substrate didn't: they were 0.44 eV off against 0.38, though 70% of those measured at 0.2 eV or more had the right sign. The works were compared with those of 62 pairs, mostly from liquid drops on ceramics or glass and then raised by 28% (the median by which the solid metals' calculated surface energies exceed their liquids' measured surface tensions), and were 0.76 J/m² too high on average, most of all on nitrides, SiC and diamond, and their differences were worse than predicting none (1.04 against 0.54 J/m²). The dipole is unchecked. Where two metals' barriers were calculated to differ by 0.65 eV or more, the measured difference was typically a third of that, so a ranking of metals is the calculation's, and may not hold in real contacts. The 25 electron barriers that were calculated at 0.6 eV or less, with 1.5 eV or more for holes, were 0.5 eV too low on average. About a fifth of the library was added after this comparison: most of its magnets, ordered alloys and semimetals, every crystal of over 24 atoms, and those with Pr, Nd or a noble gas. Eleven electron barriers with those metals, seven of them Cr's, were then 0.77 eV off, or 0.43 without Cr on BN, which was 2.2 eV too low. Three more were stopped unfinished.", "properties": {"electron barrier": {"bar": "missed, with an error in a change of substrate of 0.63 eV, against a bar of 0.40 and 1.31 for predicting no change", "least_change_taken_as_resolved": "0.65 eV"}, "hole barrier": {"bar": "missed, with an error in a change of substrate of 0.80 eV, against a bar of 0.40 and 1.71 for predicting no change", "least_change_taken_as_resolved": "0.8 eV"}}, "failed": {"a barrier's change between two metals on one substrate": "an error of 0.44 eV, against a bar of 0.40 and 0.38 for predicting no change", "work of separation": "an error in a change of 1.04 J/m², against a bar of 0.45 and 0.54 for predicting no change"}}, "known_limit": "Against measurements of liquid metals on crystals with a gap, this method's works of separation did worse than predicting no change. They are those of ideal, clean faces, and can be many times the measured ones, above all on diamond, SiC and nitrides. Our DFT code often warns that a k-mesh, which is shifted off Γ, lacks the crystal's symmetry. For 107 bulk crystals with that warning, the HSE06 gaps were within 0.1 eV of VASP's. Its effect on the slabs is untested.", "warnings": ["The 4f electrons of Pr are held in the core, as for a trivalent atom, by pslibrary's PAW files with an added f projector that was set by agreement with VASP.", "Nothing tests how far the two crystals would react in time, or whether this interface could be grown. Other faces, endings or oxygen contents can give very different values."], "caution": "Some of these results are doubtful; see the notes after them.", "substrate": {"formula": "TeO3", "space_group": "R-3c", "lattice_lengths_A": [4.883, 4.883, 13.041], "face": "(0001)", "cells_in_the_ending": 2, "outer_planes_before_relaxing": "O₃, Te₂ at 1.1 Å, O₆ at 2.2 Å", "on_the_relaxed_bare_face": "each element's outermost atom lies at a depth of 0.0 Å for O and 1.4 Å for Te", "hse06_gap_eV": 3.15, "r2scan_rvv10_gap_without_spin_orbit_coupling_eV": 2.13, "spin_orbit_coupling_included": true, "bare_ionisation_energy_eV": 11.22, "bare_electron_affinity_eV": 8.08}, "film": {"formula": "PrB6", "space_group": "Pm-3m", "lattice_lengths_A": [4.135, 4.135, 4.135], "face": "(111)", "cells_in_the_ending": 1, "outer_planes_before_relaxing": "B₃, Pr at 0.5 Å, B₃ at 1.0 Å, B₃ at 2.4 Å", "on_the_relaxed_bare_face": "each element's outermost atom lies at a depth of 0.0 Å for B and 0.6 Å for Pr", "note": "The lattice lengths are the unstrained crystal's, and the bare levels the strained film's.", "bare_work_function_eV": 4.17}, "fit": "3 cells of PrB₆(111) on 4 of TeO₃(0001), with [1-21] along [11-20], in 82.6 Å² and 249 atoms; the film is strained by −3.6% and −3.6% in the plane and +2.9% along its normal", "values": {"electron_barrier_eV": 0.18, "hole_barrier_eV": 2.96, "work_of_separation_J_per_m2": 5.57, "shortest_distance_across_A": 1.46, "interface_dipole_eV": -4.1}, "standard_errors": {}, "definitions": {"electron_barrier_eV": "The substrate's conduction edge less the Fermi level.", "hole_barrier_eV": "The Fermi level less the substrate's valence edge.", "work_of_separation_J_per_m2": "The energy to part the interface into two relaxed slabs, with the film still strained.", "shortest_distance_across_A": "The shortest distance between an atom of the substrate and one of the film.", "interface_dipole_eV": "How far joining raises the film's levels against the substrate's, from where a common vacuum level puts them."}, "search": ["the learned potential PET-MAD, with D3's dispersion, relaxed 64 placings of 2 pairs of endings, and has a work of separation of 5.45 J/m² for this one", "TeO₃(0001) is made neutral by a partly filled outer plane, and ends, before relaxing and in 2 cells of its face, in O₃, Te₂ at 1.1 Å, O₆ at 2.2 Å", "PrB₆ ends, before relaxing and in one cell of its face, in B₃, Pr at 0.5 Å, B₃ at 1.0 Å, B₃ at 2.4 Å", "the potential has no spin, and was given La in place of Pr"], "other_endings": [], "bonding": "shortest distance across 1.46 Å (B–O, the film's atom first); contacts within 1.17 times their covalent radii and 0.7 Å of both atoms' shortest: B–O 14.5 per nm² at 1.46–1.49 Å, Pr–O 1.2 per nm² at 2.32 Å", "structure": {"cell_A": [[-4.883, 8.458, 0.0], [-4.883, -8.458, 0.0], [0.0, 0.0, 46.08]], "symbols": "O O O Te Te O O O O O O Te Te O O O O O O Te Te O O O O O O Te Te O O O O O O Te Te O O O O O O Te Te O O O O O O Te Te O O O O O O Te Te O O O O O O Te Te O O O O O O Te Te O O O O O O Te Te O O O O O O Te Te O O O O O O Te Te O O O O O O Te Te O O O O O O Te Te O O O O O O Te Te O O O O O O Te Te O O O O O O Te Te O O O B B B Pr B B B B B B Pr B B B B B B Pr B B B B B B Pr B B B B B B Pr B B B B B B Pr B B B B B B Pr B B B B B B Pr B B B B B B Pr B B B B B B Pr B B B B B B Pr B B B B B B Pr B B B B B B Pr B B B B B B Pr B B B B B B Pr B B B", "substrate_atoms": 144, "positions_from_the_learned_potential_A": [[-0.73, 0.32, 7.12], [-4.53, -7.33, 6.92], [-5.44, -2.26, 6.55], [-4.75, -2.86, 8.1], [-7.47, 1.42, 8.08], [-5.72, -1.55, 9.17], [-8.05, -0.12, 9.03], [-5.76, 1.49, 9.11], [-0.87, -1.47, 9.22], [-3.13, -0.13, 8.96], [-3.25, -2.72, 9.28], [-7.31, -1.47, 10.26], [-2.43, -1.38, 10.36], [-6.47, 2.91, 11.35], [-4.15, 1.36, 11.36], [-6.47, -0.1, 11.34], [-4.03, -1.31, 11.38], [-1.7, -2.81, 11.4], [-1.59, -0.03, 11.38], [-7.31, 4.23, 12.5], [-4.9, -0.0, 12.5], [-3.32, -2.93, 13.59], [-5.57, -1.41, 13.59], [-3.32, 0.11, 13.59], [-5.76, 1.3, 13.59], [-8.01, 2.82, 13.59], [-8.2, 0.11, 13.59], [-4.88, -2.82, 14.67], [-7.32, 1.41, 14.67], [-4.01, 1.52, 15.76], [-1.76, 0.0, 15.76], [-4.01, -1.52, 15.76], [-1.56, -2.71, 15.76], [-6.64, 0.0, 15.76], [-6.45, 2.71, 15.76], [-7.32, -1.41, 16.85], [-2.44, -1.41, 16.85], [-8.2, -0.11, 17.93], [-3.13, -2.82, 17.93], [-0.88, -1.3, 17.93], [-3.32, -0.11, 17.93], [-5.57, 1.41, 17.93], [-5.76, -1.3, 17.93], [-2.44, -4.23, 19.02], [-4.88, 0.0, 19.02], [-1.56, 0.11, 20.11], [-6.64, 2.82, 20.11], [-8.89, 1.3, 20.11], [-6.45, 0.11, 20.11], [-4.2, -1.41, 20.11], [-4.01, 1.3, 20.11], [-4.88, -2.82, 21.17], [-7.32, 1.41, 21.17], [-5.7, -1.49, 22.36], [-8.07, 0.03, 22.37], [-5.76, 1.46, 22.37], [-5.69, 6.99, 22.36], [-3.18, 0.03, 22.37], [-3.3, -2.78, 22.34], [-7.32, -1.41, 23.37], [-2.43, -1.42, 23.35], [-6.42, 2.86, 24.69], [-4.12, 1.51, 24.64], [-6.52, -0.09, 24.68], [-3.98, -1.41, 24.59], [-1.69, -2.76, 24.62], [-1.66, -0.1, 24.68], [-2.49, -4.21, 25.54], [-4.83, 0.0, 25.53], [-5.8, -1.19, 27.88], [-5.81, 1.24, 27.88], [-3.8, -5.56, 27.86], [-3.17, -3.91, 7.12], [-2.09, -3.1, 6.92], [-3.0, 1.97, 6.55], [-2.31, 1.37, 8.1], [-5.03, 5.65, 8.08], [-3.27, 2.68, 9.17], [-5.61, 4.11, 9.03], [-3.31, 5.72, 9.11], [-3.31, -5.7, 9.22], [-5.57, -4.36, 8.96], [-5.7, -6.95, 9.28], [-4.87, 2.76, 10.26], [-4.87, -5.61, 10.36], [-8.91, -1.32, 11.35], [-6.59, -2.87, 11.36], [-4.03, 4.13, 11.34], [-6.47, -5.54, 11.38], [-4.14, -7.04, 11.4], [-4.03, -4.25, 11.38], [-9.75, -0.0, 12.5], [-2.46, 4.23, 12.5], [-0.88, 1.3, 13.59], [-3.13, 2.82, 13.59], [-5.76, -4.12, 13.59], [-3.32, 5.53, 13.59], [-5.57, 7.05, 13.59], [-5.76, 4.34, 13.59], [-2.44, 1.41, 14.67], [-4.88, 5.64, 14.67], [-6.45, -2.71, 15.76], [-4.2, -4.23, 15.76], [-1.56, 2.71, 15.76], [-4.01, -6.94, 15.76], [-4.2, 4.23, 15.76], [-4.01, 6.94, 15.76], [-4.88, 2.82, 16.85], [-4.88, -5.64, 16.85], [-5.76, 4.12, 17.93], [-5.57, -7.05, 17.93], [-3.32, -5.53, 17.93], [-5.76, -4.34, 17.93], [-8.01, -2.82, 17.93], [-3.32, 2.93, 17.93], [-0.0, 0.0, 19.02], [-2.44, 4.23, 19.02], [-4.01, -4.12, 20.11], [-4.2, 7.05, 20.11], [-6.45, 5.53, 20.11], [-4.01, 4.34, 20.11], [-1.76, 2.82, 20.11], [-6.45, -2.93, 20.11], [-2.44, 1.41, 21.17], [-4.88, 5.64, 21.17], [-3.27, 2.75, 22.35], [-5.64, 4.27, 22.36], [-3.31, 5.68, 22.36], [-8.15, 2.74, 22.36], [-5.64, -4.21, 22.34], [-0.87, 1.43, 22.36], [-4.89, 2.83, 23.36], [-4.89, -5.64, 23.35], [-8.87, -1.39, 24.65], [-6.57, -2.76, 24.7], [-4.09, 4.16, 24.64], [-6.44, -5.63, 24.62], [-4.14, -6.97, 24.66], [-4.13, -4.3, 24.59], [-9.76, -0.0, 25.56], [-2.44, 4.2, 25.55], [-1.04, 1.72, 27.84], [-3.81, 5.72, 27.85], [-5.88, 4.5, 27.86], [-2.37, -0.76, 39.53], [-7.26, 3.65, 39.52], [-5.88, -2.78, 39.53], [-5.17, -5.6, 39.08], [-3.05, -1.94, 38.69], [-3.06, -3.63, 38.68], [-4.51, -2.78, 38.69], [-4.04, -3.63, 37.21], [-4.03, -1.93, 37.21], [-2.56, -2.79, 37.21], [-6.8, -2.79, 36.71], [-4.68, -4.74, 36.18], [-4.67, -6.46, 36.18], [-6.17, -5.61, 36.18], [-5.66, -6.47, 34.74], [-5.68, -4.75, 34.74], [-4.18, -5.59, 34.74], [-3.55, -2.79, 34.2], [-1.41, 0.89, 33.69], [-6.31, -3.65, 33.69], [-7.8, 2.85, 33.69], [-2.42, -0.82, 32.26], [-7.3, 3.72, 32.26], [-5.81, -2.78, 32.26], [-5.16, -5.61, 31.64], [-3.05, -1.92, 31.22], [-3.05, -3.64, 31.23], [-4.53, -2.79, 31.23], [-4.06, -3.63, 29.77], [-4.03, -1.9, 29.8], [-2.55, -2.78, 29.77], [-6.77, -2.83, 29.38], [-4.72, -4.72, 28.68], [-4.66, -6.52, 28.57], [-6.16, -5.54, 28.69], [-7.25, 2.06, 39.53], [-7.26, -1.99, 39.52], [-1.0, 0.04, 39.53], [-5.17, 5.68, 39.08], [-7.94, 0.88, 38.69], [-7.94, -0.81, 38.68], [-9.39, 0.04, 38.69], [-8.92, -0.81, 37.21], [-8.92, 0.89, 37.21], [-7.44, 0.03, 37.21], [-1.91, 0.03, 36.71], [-4.68, 6.54, 36.18], [-4.67, 4.82, 36.18], [-6.17, 5.67, 36.18], [-5.66, 4.81, 34.74], [-5.68, 6.53, 34.74], [-4.18, 5.68, 34.74], [-8.43, 0.03, 34.2], [-6.3, 3.71, 33.69], [-1.42, -0.83, 33.69], [-7.8, -2.78, 33.69], [-7.3, 1.99, 32.24], [-7.3, -1.92, 32.25], [-0.93, 0.04, 32.25], [-5.17, 5.66, 31.64], [-7.94, 0.89, 31.18], [-7.94, -0.83, 31.19], [-9.44, 0.04, 31.19], [-8.97, -0.83, 29.76], [-8.94, 0.88, 29.73], [-7.47, 0.01, 29.73], [-1.95, -0.01, 29.32], [-4.74, 6.55, 28.68], [-4.63, 4.75, 28.58], [-6.16, 5.71, 28.69], [-7.25, -3.58, 39.53], [-2.38, 0.83, 39.52], [-5.88, 2.86, 39.53], [-5.17, 0.04, 39.08], [-3.05, 3.7, 38.69], [-3.06, 2.01, 38.68], [-4.51, 2.86, 38.69], [-4.04, 2.01, 37.21], [-4.03, 3.71, 37.21], [-2.56, 2.85, 37.21], [-6.8, 2.85, 36.71], [-4.68, 0.9, 36.18], [-4.67, -0.82, 36.18], [-6.17, 0.03, 36.18], [-5.66, -0.83, 34.74], [-5.68, 0.89, 34.74], [-4.18, 0.05, 34.74], [-3.55, 2.85, 34.2], [-6.3, -1.92, 33.69], [-6.31, 1.99, 33.68], [-2.91, 0.04, 33.69], [-7.3, -3.64, 32.25], [-2.41, 0.9, 32.26], [-5.8, 2.85, 32.25], [-5.18, 0.03, 31.65], [-3.05, 3.72, 31.21], [-3.04, 1.99, 31.22], [-4.53, 2.86, 31.21], [-4.0, 1.96, 29.78], [-4.03, 3.68, 29.74], [-2.53, 2.88, 29.78], [-6.8, 2.86, 29.43], [-4.64, 0.85, 28.73], [-4.65, -0.79, 28.74], [-6.24, 0.02, 28.59]], "relaxed_positions_A": [[-0.73, 0.32, 7.12], [-4.53, -7.33, 6.92], [-5.44, -2.26, 6.55], [-4.75, -2.86, 8.1], [-7.47, 1.42, 8.08], [-5.72, -1.55, 9.17], [-8.05, -0.12, 9.03], [-5.76, 1.49, 9.11], [-0.87, -1.47, 9.22], [-3.13, -0.13, 8.96], [-3.25, -2.72, 9.28], [-7.31, -1.47, 10.26], [-2.43, -1.38, 10.36], [-6.47, 2.91, 11.35], [-4.15, 1.36, 11.36], [-6.47, -0.1, 11.34], [-4.03, -1.31, 11.38], [-1.7, -2.81, 11.4], [-1.59, -0.03, 11.38], [-7.31, 4.23, 12.5], [-4.9, -0.0, 12.5], [-3.32, -2.93, 13.59], [-5.57, -1.41, 13.59], [-3.32, 0.11, 13.59], [-5.76, 1.3, 13.59], [-8.01, 2.82, 13.59], [-8.2, 0.11, 13.59], [-4.88, -2.82, 14.67], [-7.32, 1.41, 14.67], [-4.01, 1.52, 15.76], [-1.76, 0.0, 15.76], [-4.01, -1.52, 15.76], [-1.56, -2.71, 15.76], [-6.64, 0.0, 15.76], [-6.45, 2.71, 15.76], [-7.32, -1.41, 16.85], [-2.44, -1.41, 16.85], [-8.2, -0.11, 17.93], [-3.13, -2.82, 17.93], [-0.88, -1.3, 17.93], [-3.32, -0.11, 17.93], [-5.57, 1.41, 17.93], [-5.76, -1.3, 17.93], [-2.44, -4.23, 19.02], [-4.88, 0.0, 19.02], [-1.56, 0.11, 20.11], [-6.64, 2.82, 20.11], [-8.89, 1.3, 20.11], [-6.45, 0.11, 20.11], [-4.2, -1.41, 20.11], [-4.01, 1.3, 20.11], [-4.88, -2.81, 21.19], [-7.31, 1.38, 21.23], [-5.67, -1.48, 22.23], [-7.97, -0.04, 22.39], [-5.76, 1.48, 22.27], [-5.72, 7.0, 22.34], [-3.14, 0.01, 22.35], [-3.28, -2.76, 22.28], [-7.25, -1.51, 23.43], [-2.43, -1.45, 23.36], [-6.6, 3.09, 25.72], [-3.92, 1.48, 24.81], [-6.36, 0.05, 24.84], [-3.98, -1.41, 24.52], [-1.72, -2.85, 24.5], [-1.69, -0.16, 24.66], [-2.75, -3.9, 25.78], [-4.71, 0.02, 25.63], [-5.86, -1.02, 28.05], [-5.91, 1.35, 28.17], [-3.95, -5.54, 28.13], [-3.17, -3.91, 7.12], [-2.09, -3.1, 6.92], [-3.0, 1.97, 6.55], [-2.31, 1.37, 8.1], [-5.03, 5.65, 8.08], [-3.27, 2.68, 9.17], [-5.61, 4.11, 9.03], [-3.31, 5.72, 9.11], [-3.31, -5.7, 9.22], [-5.57, -4.36, 8.96], [-5.7, -6.95, 9.28], [-4.87, 2.76, 10.26], [-4.87, -5.61, 10.36], [-8.91, -1.32, 11.35], [-6.59, -2.87, 11.36], [-4.03, 4.13, 11.34], [-6.47, -5.54, 11.38], [-4.14, -7.04, 11.4], [-4.03, -4.25, 11.38], [-9.75, -0.0, 12.5], [-2.46, 4.23, 12.5], [-0.88, 1.3, 13.59], [-3.13, 2.82, 13.59], [-5.76, -4.12, 13.59], [-3.32, 5.53, 13.59], [-5.57, 7.05, 13.59], [-5.76, 4.34, 13.59], [-2.44, 1.41, 14.67], [-4.88, 5.64, 14.67], [-6.45, -2.71, 15.76], [-4.2, -4.23, 15.76], [-1.56, 2.71, 15.76], [-4.01, -6.94, 15.76], [-4.2, 4.23, 15.76], [-4.01, 6.94, 15.76], [-4.88, 2.82, 16.85], [-4.88, -5.64, 16.85], [-5.76, 4.12, 17.93], [-5.57, -7.05, 17.93], [-3.32, -5.53, 17.93], [-5.76, -4.34, 17.93], [-8.01, -2.82, 17.93], [-3.32, 2.93, 17.93], [0.0, 0.0, 19.02], [-2.44, 4.23, 19.02], [-4.01, -4.12, 20.11], [-4.2, 7.05, 20.11], [-6.45, 5.53, 20.11], [-4.01, 4.34, 20.11], [-1.76, 2.82, 20.11], [-6.45, -2.93, 20.11], [-2.46, 1.42, 21.22], [-4.88, 5.65, 21.19], [-3.31, 2.69, 22.37], [-5.61, 4.3, 22.24], [-3.35, 5.74, 22.27], [-8.17, 2.74, 22.34], [-5.63, -4.19, 22.37], [-0.88, 1.51, 22.34], [-4.95, 2.9, 23.42], [-4.88, -5.62, 23.39], [-8.9, -1.3, 24.86], [-6.64, -3.52, 26.68], [-3.62, 4.32, 24.6], [-6.23, -5.78, 24.78], [-4.06, -7.03, 24.44], [-4.14, -4.28, 24.52], [-9.79, 0.13, 25.52], [-2.67, 3.48, 25.93], [-1.19, 1.69, 28.16], [-4.13, 5.82, 28.03], [-6.17, 4.6, 28.17], [-2.54, -0.7, 39.85], [-7.43, 3.71, 39.85], [-6.05, -2.72, 39.85], [-5.34, -5.54, 39.41], [-3.22, -1.88, 39.01], [-3.23, -3.57, 39.01], [-4.68, -2.72, 39.01], [-4.21, -3.57, 37.53], [-4.2, -1.87, 37.54], [-2.73, -2.73, 37.54], [-6.96, -2.73, 37.03], [-4.85, -4.68, 36.5], [-4.84, -6.4, 36.5], [-6.34, -5.55, 36.5], [-5.83, -6.41, 35.06], [-5.85, -4.69, 35.06], [-4.35, -5.53, 35.06], [-3.71, -2.73, 34.53], [-1.57, 0.96, 34.0], [-6.48, -3.59, 34.01], [-7.97, 2.9, 33.99], [-2.6, -0.76, 32.57], [-7.48, 3.78, 32.58], [-5.98, -2.72, 32.58], [-5.34, -5.54, 31.99], [-3.26, -1.86, 31.53], [-3.25, -3.58, 31.56], [-4.75, -2.74, 31.51], [-4.23, -3.61, 30.08], [-4.23, -1.86, 30.08], [-2.73, -2.73, 30.12], [-6.86, -2.92, 28.9], [-4.83, -4.77, 29.04], [-4.78, -6.54, 28.8], [-6.26, -5.6, 29.06], [-7.42, 2.12, 39.85], [-7.43, -1.93, 39.85], [-1.17, 0.1, 39.85], [-5.34, 5.74, 39.41], [-8.11, 0.94, 39.01], [-8.11, -0.75, 39.01], [-9.56, 0.1, 39.01], [-9.09, -0.75, 37.53], [-9.09, 0.95, 37.54], [-7.61, 0.09, 37.54], [-2.08, 0.09, 37.03], [-4.85, 6.6, 36.5], [-4.84, 4.88, 36.5], [-6.34, 5.73, 36.5], [-5.83, 4.87, 35.06], [-5.85, 6.59, 35.06], [-4.35, 5.74, 35.06], [-8.6, 0.09, 34.53], [-6.47, 3.77, 34.0], [-1.59, -0.77, 33.99], [-7.97, -2.71, 34.01], [-7.46, 2.04, 32.54], [-7.47, -1.85, 32.58], [-1.08, 0.09, 32.55], [-5.33, 5.75, 31.97], [-8.08, 0.94, 31.45], [-8.06, -0.79, 31.47], [-9.58, 0.09, 31.47], [-9.1, -0.81, 30.05], [-9.07, 0.91, 29.99], [-7.58, 0.03, 29.99], [-2.12, 0.05, 29.71], [-4.95, 6.6, 28.99], [-4.87, 4.82, 28.79], [-6.37, 5.78, 29.05], [-7.42, -3.52, 39.85], [-2.54, 0.89, 39.85], [-6.05, 2.92, 39.85], [-5.34, 0.1, 39.41], [-3.22, 3.76, 39.01], [-3.23, 2.07, 39.01], [-4.68, 2.92, 39.01], [-4.21, 2.07, 37.53], [-4.2, 3.77, 37.54], [-2.73, 2.91, 37.54], [-6.96, 2.91, 37.03], [-4.85, 0.96, 36.5], [-4.84, -0.76, 36.5], [-6.34, 0.09, 36.5], [-5.83, -0.77, 35.06], [-5.85, 0.95, 35.06], [-4.35, 0.1, 35.06], [-3.71, 2.91, 34.53], [-6.47, -1.86, 34.01], [-6.47, 2.04, 33.99], [-3.08, 0.11, 34.0], [-7.47, -3.57, 32.57], [-2.59, 0.99, 32.58], [-5.97, 2.93, 32.56], [-5.35, 0.09, 31.97], [-3.2, 3.84, 31.46], [-3.22, 2.09, 31.53], [-4.7, 2.97, 31.49], [-4.17, 2.05, 30.09], [-4.2, 3.78, 29.98], [-2.68, 2.93, 30.08], [-6.96, 2.92, 29.67], [-4.78, 0.94, 29.04], [-4.77, -0.71, 29.01], [-6.36, 0.12, 28.81]], "largest_force_eV_per_A": 0.072}, "notes_on_the_results": {"warnings": ["The slab of TeO₃ carries a field, by which its levels are put 0.30 eV higher at the interface than in its middle. The values are less sure for that.", "Alone, the slab of TeO₃ has states deep in its gap, as a face that isn't fully reconstructed does. Its bare levels, the dipole and the work may therefore be far from a real surface's, and so may the line-up where the crystals hardly bond.", "The joined cell has rearranged, moving an atom of O in TeO₃ by 3.3 Å, and another search could end elsewhere.", "The crystals have begun to react or mix, and the values include that. These atoms have lost at least half of their shortest bonds to their own crystal, and are bonded to the other: 6 O of TeO₃ (from Te to B) and 1 O of TeO₃ (from Te to Pr).", "Alone, the slab of TeO₃ has rearranged, moving an atom of O by 1.7 Å. Its bare levels are that slab's, and the work is measured against it."]}, "run_times": ["structure search with the learned potential PET-MAD and D3 (249 atoms): 1,503 s on 16 vCPUs (AMD EPYC).", "r²SCAN+rVV10 potentials and edges of a bulk crystal in our DFT code (8 atoms): 7 s on 16 vCPUs (Intel Xeon).", "HSE06 band edges of a bulk crystal in our DFT code (8 atoms): 11 s on 16 vCPUs (AMD EPYC).", "r²SCAN+rVV10 relaxation of a slab in our DFT code, 4 runs (105 to 249 atoms): 98 to 2,471 s each on 16 vCPUs (AMD EPYC, Intel Xeon).", "r²SCAN+rVV10 single point of a slab in our DFT code, 3 runs (105 to 249 atoms): 40 to 565 s each on 16 vCPUs (AMD EPYC, Intel Xeon)."]}